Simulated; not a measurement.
{"material": "Pm-3m SrHg(110) on Fdd2 Au₂O₃(110)", "family": "metals on semiconductors and insulators", "design": {"substrate": "Au2O3", "film": "SrHg", "fit": 1}, "method": "Our DFT code. r²SCAN+rVV10 with PAW at 480 eV and a dipole correction, on two stoichiometric slabs that meet at one interface, in vacuum. A metal's slab is about 12 Å thick, and another's about 18 to 22 Å, or less in the densest crystals. The learned potential PET-MAD, with D3, thins the strained film, relaxes each slab's far face, and searches the placings of a few stored endings. It moves a magnetic metal, and some other magnets, only as a whole, and those thin as a usual metal does. For up to three pairs of endings, DFT then relaxes up to 6 Å on each side of the interface, with the rest of the film rigid, and the same atoms of each slab alone. The values are those of the pair with the highest work of separation less the cost of its two cuts, which is the potential's less what the bare slabs gain in DFT. Band edges are the unstrained bulk crystals' in HSE06, plus spin–orbit shifts from r²SCAN in VASP where an element is as heavy as Cu (in a magnet, only with Se, Br, Te or I). They are lined up by the atoms' potentials in each slab's middle, and followed to the interface along any field there. Where a metal's carriers enter r²SCAN's own bands, they are read just behind the relaxed atoms. The crystals were relaxed once beforehand in VASP's r²SCAN+rVV10, and PET-MAD ranked their faces.", "check_against_measurements": {"summary": "The barriers were compared with published measurements on 249 pairs, whatever face was measured and with a pair's two barriers related by its measured gap, and were 0.45 eV off for electrons and 0.53 for holes (root mean square), with the largest misses on wide gaps. Their differences between two substrates under one metal beat predicting none, though for electrons only narrowly without the gaps of over 5 eV, but those between two metals on one substrate didn't: they were 0.44 eV off against 0.38, though 70% of those measured at 0.2 eV or more had the right sign. The works were compared with those of 62 pairs, mostly from liquid drops on ceramics or glass and then raised by 28% (the median by which the solid metals' calculated surface energies exceed their liquids' measured surface tensions), and were 0.76 J/m² too high on average, most of all on nitrides, SiC and diamond, and their differences were worse than predicting none (1.04 against 0.54 J/m²). The dipole is unchecked. Where two metals' barriers were calculated to differ by 0.65 eV or more, the measured difference was typically a third of that, so a ranking of metals is the calculation's, and may not hold in real contacts. The 25 electron barriers that were calculated at 0.6 eV or less, with 1.5 eV or more for holes, were 0.5 eV too low on average. About a fifth of the library was added after this comparison: most of its magnets, ordered alloys and semimetals, every crystal of over 24 atoms, and those with Pr, Nd or a noble gas. Eleven electron barriers with those metals, seven of them Cr's, were then 0.77 eV off, or 0.43 without Cr on BN, which was 2.2 eV too low. Three more were stopped unfinished.", "properties": {"electron barrier": {"bar": "missed, with an error in a change of substrate of 0.63 eV, against a bar of 0.40 and 1.31 for predicting no change", "least_change_taken_as_resolved": "0.65 eV"}, "hole barrier": {"bar": "missed, with an error in a change of substrate of 0.80 eV, against a bar of 0.40 and 1.71 for predicting no change", "least_change_taken_as_resolved": "0.8 eV"}}, "failed": {"a barrier's change between two metals on one substrate": "an error of 0.44 eV, against a bar of 0.40 and 0.38 for predicting no change", "work of separation": "an error in a change of 1.04 J/m², against a bar of 0.45 and 0.54 for predicting no change"}}, "known_limit": "Against measurements of liquid metals on crystals with a gap, this method's works of separation did worse than predicting no change. They are those of ideal, clean faces, and can be many times the measured ones, above all on diamond, SiC and nitrides. Our DFT code often warns that a k-mesh, which is shifted off Γ, lacks the crystal's symmetry. For 107 bulk crystals with that warning, the HSE06 gaps were within 0.1 eV of VASP's. Its effect on the slabs is untested.", "no_result": "In the learned potential PET-MAD the two crystals' atoms mix at once, so the search found no abrupt interface.", "run_times": ["r²SCAN+rVV10 potentials and edges of a bulk crystal in our DFT code (10 atoms): 10 s on 16 vCPUs (AMD EPYC).", "HSE06 band edges of a bulk crystal in our DFT code (10 atoms): 13 s on 16 vCPUs (AMD EPYC)."]}